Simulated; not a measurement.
{"formula": "CsGaCl3", "space_group": "P-1", "property": "effective masses", "method": {"name": "r²SCAN+rVV10 without spin–orbit coupling or phonons, as the bare bands' conductivity masses, averaged over each edge's carriers at 300 K", "program": "The DFT code and BoltzTraP2 26.3.1", "known_error": "In our tests against HSE06 with spin–orbit coupling, r²SCAN's mean masses were 8% off for the electrons of 12 semiconductors and 13% off for the holes of nine, which were mostly too light."}, "notes": ["A carrier's mass is the harmonic mean over directions.", "The distance to the next band is the least at one k-point, among the states within 0.1 eV of the edge.", "Coordinates of k are in the reciprocal axes of the conventional cell.", "The remaining notes are on the crystal's structure and ground state.", "The gap of a halide in r²SCAN+rVV10 is typically 25 to 35% too narrow, by our tests."], "values": {"electron_mass_mₑ": 1.3, "electron_masses_by_direction_mₑ": {"at 19° from b": 0.87, "at 20° from the normal to the ab plane": 1.0, "at 4° from the normal to the bc plane": 6.3}, "electron_density_of_states_mass_mₑ": 2.4, "effective_density_of_conduction_states_at_300_K_per_cm3": 9.2e+19, "conduction_bottom_at": "near k = (0.23, −0.08, 0.46)", "distance_to_the_next_conduction_band_eV": 0.69, "hole_mass_mₑ": 2.4, "hole_masses_by_direction_mₑ": {"at 14° from [01−1]": 1.0, "at 14° from the normal to the bc plane": 6.3, "at 16° from [011]": 9.0}, "hole_density_of_states_mass_mₑ": 3.2, "effective_density_of_valence_states_at_300_K_per_cm3": 1.4e+20, "valence_top_at": "zone-boundary point k = (0, 0, 0.5)", "distance_to_the_next_valence_band_eV": 0.96}, "structure": {"cell": {"a": 5.781, "b": 7.229, "c": 8.168, "alpha": 66.99, "beta": 82.31, "gamma": 87.09}, "sites": [["Cs", "2i", 0.2511, 0.1916, 0.1731], ["Ga", "2i", 0.073, 0.3961, 0.6374], ["Cl", "2i", 0.1957, 0.7356, 0.12], ["Cl", "2i", 0.2644, 0.1205, 0.6352], ["Cl", "2i", 0.2922, 0.5689, 0.7337]], "relaxed_in": "r²SCAN+rVV10", "starting_structure": "a guess, made by putting other elements into another crystal's structure, and relaxing or resizing it with learned potentials"}, "ground_state": {"method": "r²SCAN+rVV10", "program": "dft", "energy_above_hull_meV_per_atom": 0, "magnetic_order": "none"}, "run_times": {"this_property": ["r²SCAN+rVV10 single point with band energies, 5 runs (10 atoms, 36 k-points): from 7 s (bands at 91 k-points) to 15 s (bands at 320 k-points) on 16 vCPUs, summing to 56 s.", "r²SCAN+rVV10 single point with band energies (10 atoms, 36 k-points, bands at 1 k-point): 10 s on 4 vCPUs (AMD EPYC).", "BoltzTraP2, band interpolation and Boltzmann transport (10 atoms, 2 bands, 585 irreducible k-points): 5 s on 4 vCPUs (AMD EPYC).", "Together these used 16 vCPU-minutes."]}}